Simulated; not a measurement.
{"formula": "AgMoO3F", "space_group": "P2_1/m", "property": "phonon spectrum", "method": {"name": "harmonic phonons by finite displacements in r²SCAN", "program": "The DFT code for the forces and phonopy 4.13 for the interpolation, with our own scripts for the force constants and sums", "known_error": "In our tests of r²SCAN on insulators without moments, the highest optical frequency at Γ, without any longitudinal shift, was typically 1.3% from the measured one (91 crystals) and the entropy at 298 K 1.2% (62), with nine in ten within about 6 and 4%, but one soft polar mode was 30% too low."}, "notes": ["The force constants are from frozen waves at 8 distinct wavevectors, on a superlattice that is at least 7 Å across.", "The LO–TO splitting is from Born charges and ε∞ found by perturbation theory with r²SCAN.", "The optical frequencies at Γ are without the shift of the longitudinal modes.", "The sums over the modes are given whether or not the crystal survives to each temperature, and leave out anharmonicity and thermal expansion.", "An instability between the calculated wavevectors could be missed, as could a weak one to a uniform strain.", "The Debye temperature is that of a Debye spectrum with the same mean frequency, and can lie far from the usual one, which rests on the sound waves.", "The dispersion's lines are in the reciprocal axes of the conventional cell, and run from Γ up to the wave that doubles the primitive cell. A point with * is interpolated, which is least sure for the lowest branches, and can make a real mode imaginary. At ζ = 0 the longitudinal modes have their shift for that direction. On a superlattice under 10 Å across, a low mode with * can be off by half or more, as one was in our test of HfVGe. Here the interpolation may well make the lowest modes too soft.", "Wavevectors q are in the reciprocal axes of the conventional cell.", "The remaining notes are on the crystal's structure and ground state.", "r²SCAN puts Cu's and Ag's filled d levels too high, so such a compound's gap is typically 0.8 to 1.5 eV too narrow, and can close."], "caution": "Some of these results are doubtful; see the notes after them.", "values": {"has_imaginary_modes": null, "highest_frequency_cm-1": 1013, "optical_frequencies_at_gamma_cm-1": [24, 67, 76, 77, 82, 90, 105, 118, 134, 145, 170, 199, 206, 206, 217, 239, 247, 282, 295, 322, 329, 361, 378, 418, 420, 440, 454, 540, 632, 798, 801, 969, 986], "highest_longitudinal_frequency_at_gamma_cm-1": 1012, "frequencies_at_zone_boundary_cm-1": {"q = (0, 0, 1/2)": [11, 15, 36, 47, 67, 80, 85, 87, 93, 104, 111, 133, 137, 170, 198, 199, 208, 219, 244, 246, 284, 293, 331, 343, 365, 370, 420, 423, 453, 457, 540, 632, 800, 811, 983, 1013], "q = (1/2, 0, 1/2)": [38, 46, 47, 64, 78, 84, 91, 95, 103, 103, 108, 135, 140, 168, 170, 191, 197, 203, 215, 216, 311, 316, 327, 328, 368, 373, 423, 428, 458, 524, 539, 632, 803, 816, 976, 989], "q = (1/2, 0, 0)": [40, 45, 54, 66, 78, 84, 91, 95, 102, 103, 109, 128, 135, 169, 176, 189, 190, 214, 214, 218, 313, 326, 328, 333, 361, 376, 421, 443, 464, 475, 539, 632, 783, 838, 978, 986], "q = (0, 1/2, 0)": [60, 60, 68, 68, 90, 90, 117, 117, 124, 124, 134, 134, 170, 170, 206, 206, 216, 216, 276, 276, 349, 349, 358, 358, 384, 384, 419, 419, 432, 432, 726, 726, 826, 826, 970, 970], "q = (1/2, 1/2, 1/2)": [60, 60, 74, 74, 79, 79, 113, 113, 120, 120, 130, 130, 171, 171, 210, 210, 216, 216, 279, 279, 352, 352, 354, 354, 386, 386, 419, 419, 431, 431, 728, 728, 831, 831, 970, 970], "q = (0, 1/2, 1/2)": [62, 62, 70, 70, 88, 88, 106, 106, 122, 122, 130, 130, 169, 169, 209, 209, 224, 224, 275, 275, 352, 352, 355, 355, 385, 385, 417, 417, 430, 430, 723, 723, 827, 827, 971, 971], "q = (1/2, 1/2, 0)": [65, 65, 76, 76, 78, 78, 110, 110, 121, 121, 123, 123, 178, 178, 207, 207, 216, 216, 279, 279, 347, 347, 357, 357, 389, 389, 420, 420, 428, 428, 726, 726, 833, 833, 971, 971]}, "dispersion_cm-1": {"(ζ, 0, 0)": {"ζ = 0": [0, 0, 0, 24, 67, 76, 77, 84, 90, 105, 124, 145, 147, 170, 199, 206, 206, 220, 239, 247, 282, 295, 329, 330, 370, 378, 418, 421, 454, 484, 540, 632, 798, 835, 980, 986], "ζ = 1/4*": [21, 29, 40, 59, 70, 74, 77, 91, 93, 105, 123, 135, 143, 172, 192, 193, 202, 216, 219, 229, 300, 315, 328, 333, 364, 377, 421, 432, 456, 482, 539, 632, 790, 837, 979, 986], "ζ = 1/2": [40, 45, 54, 66, 78, 84, 91, 95, 102, 103, 109, 128, 135, 169, 176, 189, 190, 214, 214, 218, 313, 326, 328, 333, 361, 376, 421, 443, 464, 475, 539, 632, 783, 838, 978, 986]}, "(0, ζ, 0)": {"ζ = 0": [0, 0, 0, 24, 67, 76, 82, 87, 90, 105, 118, 134, 145, 170, 199, 206, 208, 217, 247, 268, 295, 322, 329, 346, 361, 378, 418, 421, 440, 454, 632, 762, 798, 801, 969, 986], "ζ = 1/4*": [26, 57, 65, 70, 84, 86, 98, 101, 110, 128, 136, 141, 145, 172, 192, 219, 236, 245, 249, 253, 325, 340, 344, 361, 363, 381, 407, 410, 425, 434, 684, 752, 810, 820, 966, 983], "ζ = 1/2": [60, 60, 68, 68, 90, 90, 117, 117, 124, 124, 134, 134, 170, 170, 206, 206, 216, 216, 276, 276, 349, 349, 358, 358, 384, 384, 419, 419, 432, 432, 726, 726, 826, 826, 970, 970]}, "(0, 0, ζ)": {"ζ = 0": [0, 0, 0, 24, 67, 76, 77, 90, 99, 105, 119, 134, 145, 170, 199, 206, 206, 223, 239, 247, 282, 295, 329, 335, 369, 378, 418, 423, 454, 455, 540, 632, 798, 807, 986, 1013], "ζ = 1/4*": [6, 11, 31, 43, 63, 67, 78, 91, 102, 104, 116, 132, 143, 170, 198, 202, 207, 221, 242, 246, 283, 294, 330, 339, 366, 375, 419, 423, 452, 457, 540, 632, 799, 809, 984, 1013], "ζ = 1/2": [11, 15, 36, 47, 67, 80, 85, 87, 93, 104, 111, 133, 137, 170, 198, 199, 208, 219, 244, 246, 284, 293, 331, 343, 365, 370, 420, 423, 453, 457, 540, 632, 800, 811, 983, 1013]}}, "density_of_states": {"bin_width_cm-1": 100, "percent_of_modes": [20, 21, 15, 16, 11, 1, 2, 3, 5, 5, 0]}, "mean_frequency_cm-1": 320, "mean_frequency_by_element_cm-1": {"Ag": 89, "Mo": 275, "O": 430, "F": 267}, "debye_temperature_of_the_mean_frequency_K": 614, "widest_gap_cm-1": 128, "branch_groups": [{"branches": 26, "range_cm-1": [0, 389], "kinetic_energy_percent": {"O": 40, "Ag": 23, "F": 18, "Mo": 18}}, {"branches": 4, "range_cm-1": [399, 525], "kinetic_energy_percent": {"O": 57, "F": 28, "Mo": 14}}, {"branches": 2, "range_cm-1": [539, 762], "kinetic_energy_percent": {"O": 89}}, {"branches": 2, "range_cm-1": [783, 838], "kinetic_energy_percent": {"O": 87, "Mo": 12}}, {"branches": 2, "range_cm-1": [966, 1013], "kinetic_energy_percent": {"O": 87, "Mo": 13}}], "zero_point_energy_meV_per_atom": 59.6, "vibrational_free_energy_meV_per_atom": {"50 K": 59, "100 K": 56, "200 K": 41, "298 K": 19, "600 K": -88, "1000 K": -286}, "vibrational_entropy_J_per_K_mol_atoms": {"50 K": 3.3, "100 K": 8.9, "200 K": 18.5, "298 K": 25.9, "600 K": 41.1, "1000 K": 53.2}, "isochoric_heat_capacity_J_per_K_mol_atoms": {"50 K": 5.5, "100 K": 10.9, "200 K": 16.9, "298 K": 19.8, "600 K": 23.2, "1000 K": 24.3}, "isochoric_specific_heat_at_298_K_J_per_g_K": 0.439, "mean_on_site_force_constant_N_per_m": {"Ag": 63, "Mo": 744, "O": 249, "F": 98}, "rms_displacement_along_one_axis_at_298_K_Å": null, "rms_displacement_along_one_axis_at_0_K_Å": null, "rms_displacement_by_axis_at_298_K_Å": null}, "structure": {"cell": {"a": 6.751, "b": 3.692, "c": 7.683, "beta": 117.95}, "sites": [["Ag", "2e", 0.0843, 0.25, 0.1806], ["Mo", "2e", 0.4271, 0.25, 0.7841], ["O", "2e", 0.2874, 0.25, 0.5348], ["O", "2e", 0.5695, 0.25, 0.1394], ["O", "2e", 0.7096, 0.25, 0.8331], ["F", "2e", 0.1407, 0.25, 0.8147]], "relaxed_in": "r²SCAN", "starting_structure": "a guess, made by putting other elements into another crystal's structure, and relaxing or resizing it with learned potentials"}, "ground_state": {"method": "r²SCAN", "program": "dft", "energy_above_hull_meV_per_atom": 0, "magnetic_order": "none"}, "notes_on_the_results": {"notes": ["No mode is imaginary at the wavevectors that were calculated. Between them the interpolation dips to 31i cm⁻¹ in a few modes, which is probably its own error. Calculated directly at q = (0, 1/8, 0), where it gave 31i, the lowest mode is 17 cm⁻¹.", "The zone's boundary is listed only where a wave doubles the cell. The softest mode there has 41% of its kinetic energy on Ag, 35% on Mo and 17% on O, and moves the atoms mostly along a.", "The displacements are unsettled and may be far off, and the sums at 50 to 200 K are less sure than the rest, since they rest on the longest waves, which the interpolation makes too soft.", "A mode at Γ or on the zone's boundary is too soft, beside the calculation's noise, to be sure of its frequency or that it's real.", "The remaining notes are on the crystal's structure and ground state.", "The crystal's relaxation moved far from the starting structure."]}, "run_times": {"this_property": ["r²SCAN single point, 2 runs (12 atoms): 18 s (160 k-points) and 21 s (192 k-points) on 4 vCPUs (AMD EPYC).", "r²SCAN single point, 106 runs: from 9 s (12 atoms, 192 k-points) to 2.4 min (96 atoms, 20 k-points) on 16 vCPUs, summing to 61 min.", "r²SCAN DFPT permittivity and Born charges with their ground state (12 atoms, 96 k-points, further k-points of its own for the field's response): 20 s on 16 vCPUs (AMD EPYC).", "phonopy, phonon spectrum and thermal properties from given force constants (12 atoms): 5 s on 4 vCPUs (AMD EPYC).", "phonopy, phonon density of states from given force constants (12 atoms): 3 s on 4 vCPUs (AMD EPYC).", "phonopy, phonon dispersion from given force constants (12 atoms): 2 s on 4 vCPUs (AMD EPYC).", "Together these used 16 vCPU-hours."]}}